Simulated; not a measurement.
{"series": "Adsorption of the dimethylaminosilanes on AlN(0001), with NH₂ on three in four of the top Al atoms and NH₃ on the rest", "what_changes": "the number of amino groups", "about": "These values are gathered from the members' own records, and the series may have further members that aren't given here. A pair of members is compared in the methods that have both. The methods disagree on it if two put it in opposite orders, each by more than any stated margin, and it's otherwise too close to tell if one is within that margin. Signs are counted likewise. A percentage is null where the mean size is within the margin. Agreement between methods doesn't show that they're right.", "quantities": [{"quantity": "adsorption energy, in eV", "methods_and_checks": ["Plane-wave PAW DFT, with one adsorbate in a periodic slab's cell. A learned potential proposed the poses, r²SCAN+rVV10 relaxed the best, and the other functionals took its lowest structure, which they relaxed again on metals and left as it was elsewhere, so another form may be lower in them. Each value is for the lowest structure found in which the adsorbate stays whole, counted from the clean slab and the free adsorbate, and is negative for binding. A member that reacted in every start, or in effect in its lowest structure, is missing. Reactions weren't searched for and no barrier was calculated, so a member with no remark on a lower product may be only metastable too. Members can also differ in their cell, as each one's coverage shows, and unlike surfaces in their slab's thickness and in how fully they're ended."], "members": [{"member": "SiH4", "note": "1.0 per nm²; no bond to the surface; its class is unchecked against measurements", "r²SCAN+rVV10": -0.23, "rev-vdW-DF2": -0.2, "RPBE-D3": -0.23, "HSE06-D3": -0.27, "ωB97M-V": -0.26}, {"member": "SiH3(NMe2)", "note": "1.0 per nm²; no bond to the surface; its class is unchecked against measurements", "r²SCAN+rVV10": -0.52, "rev-vdW-DF2": -0.46, "RPBE-D3": -0.51, "HSE06-D3": -0.53, "ωB97M-V": -0.56}, {"member": "SiH(NMe2)3", "note": "1.0 per nm²; no bond to the surface; its class is unchecked against measurements", "r²SCAN+rVV10": -0.63, "rev-vdW-DF2": -0.56, "RPBE-D3": -0.63, "HSE06-D3": -0.69, "ωB97M-V": -0.71}], "agreement": {"margin": 0.05, "all methods": {"on_each_member's_sign": {"agree": 3, "disagree": 0}, "on_each_pair's_order": {"agree": 3, "disagree": 0}}, "rev-vdW-DF2 against r²SCAN+rVV10": {"on_each_member's_sign": {"agree": 3, "disagree": 0}, "on_each_pair's_order": {"agree": 3, "disagree": 0}, "mean_difference": 0.0533, "mean_absolute_difference_as_percent_of_the_mean_size": 11.6, "mean_absolute_difference_in_changes_between_members_as_percent_of_their_mean_size": 10.0}, "RPBE-D3 against r²SCAN+rVV10": {"on_each_member's_sign": {"agree": 3, "disagree": 0}, "on_each_pair's_order": {"agree": 3, "disagree": 0}, "mean_difference": 0.00333, "mean_absolute_difference_as_percent_of_the_mean_size": 0.7, "mean_absolute_difference_in_changes_between_members_as_percent_of_their_mean_size": 2.5}, "HSE06-D3 against r²SCAN+rVV10": {"on_each_member's_sign": {"agree": 3, "disagree": 0}, "on_each_pair's_order": {"agree": 3, "disagree": 0}, "mean_difference": -0.0367, "mean_absolute_difference_as_percent_of_the_mean_size": 8.0, "mean_absolute_difference_in_changes_between_members_as_percent_of_their_mean_size": 12.5}, "ωB97M-V against r²SCAN+rVV10": {"on_each_member's_sign": {"agree": 3, "disagree": 0}, "on_each_pair's_order": {"agree": 3, "disagree": 0}, "mean_difference": -0.05, "mean_absolute_difference_as_percent_of_the_mean_size": 10.9, "mean_absolute_difference_in_changes_between_members_as_percent_of_their_mean_size": 12.5}}}]}